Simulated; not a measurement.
{"formula": "AcSbS", "space_group": "P4/nmm", "property": "orbital make-up of the electronic states", "method": {"name": "r²SCAN+rVV10, with Löwdin's projections of the states", "program": "our DFT code", "known_error": "In our tests on 61 crystals, our DFT code and VASP agreed within 0.05 eV on a centre and 1 point on a share nine times in ten, but another choice of orbitals often changes a share by 10 to 60% of itself, and typically moves a centre by 0.1 eV, or by 0.3 for an early metal's d and 0.7 for a metal's p."}, "notes": ["Our DFT code projects the states on free atoms' orbitals, made orthogonal by Löwdin's method, and our own script averages over energy, so counts and shares are approximate.", "A shell's centre is the mean energy of the middle 80% of its filled states, over all its element's atoms, and its marks are the means around their 10% and 90% points. Its count includes its share of the bonds, so a formally empty shell has one too.", "Energies are from the Fermi level, and states are counted down to −12 eV, or −17 for Ac 6d, Sb 5s, Sb 5p and S 3p. A shell may have gaps between its marks, so its centre is a mean and needn't be a level. Weight in a distant band can pull a mark far out, and the centre too.", "Densities of states are of both spins, and are converged to about 5%, except beside narrow peaks and in dips. Those at the Fermi level are averaged over about 0.1 eV, so beside a steep edge they take in its tail.", "The rest of the states lies in shells that aren't named, such as most elements' outer s, or in no orbital, as between the atoms. Most metals' empty p shells aren't projected on, so their neighbours' counts and shares take in part of that weight.", "The d shell of Ac is wide enough to take in part of the neighbours' states, so its weight in the filled states and at the Fermi level can be too high.", "The f shell of Ac is empty in the free atom, so its count is mixed in from other states, and its weight in the filled states and at the Fermi level depends much on the projection.", "These states are calculated without spin–orbit coupling, which would split Sb 5p."], "caution": "Some of these results are doubtful; see the notes after them.", "structure": {"origin_choice": 2, "cell": {"a": 4.266, "c": 9.377}, "sites": [["Ac", "2c", 0.25, 0.25, 0.3047], ["Sb", "2a", 0.75, 0.25, 0], ["S", "2c", 0.25, 0.25, 0.6272]], "relaxed_in": "r²SCAN+rVV10", "starting_structure": "a guess, made by putting other elements into another crystal's structure, and relaxing or resizing it with learned potentials"}, "values": {"filled_shells": {"Ac 6d": {"electrons_per_atom": 1.9, "centre_eV": null, "lower_mark_eV": null, "upper_mark_eV": -1.0}, "Ac 5f": {"electrons_per_atom": 0.4, "centre_eV": -2.82, "lower_mark_eV": -6.9, "upper_mark_eV": -1.0}, "Sb 5s": {"electrons_per_atom": 1.6, "centre_eV": -9.05, "lower_mark_eV": -11.3, "upper_mark_eV": -4.3}, "Sb 5p": {"electrons_per_atom": 3.3, "centre_eV": null, "lower_mark_eV": null, "upper_mark_eV": -0.8}, "S 3p": {"electrons_per_atom": 4.6, "centre_eV": -3.12, "lower_mark_eV": -4.2, "upper_mark_eV": -2.0}}, "states_at_the_fermi_level_per_eV_per_atom": 0.086, "mean_states_per_eV_per_atom_in_ranges_from_the_fermi_level": {"−1.5 to 0 eV": 0.37, "−0.3 to 0 eV": 0.098, "0 to 0.3 eV": 0.039, "0 to 1.5 eV": 0.14}, "shares_at_the_fermi_level_percent": {"Sb 5p": 69, "Sb 5s": 11, "Ac 6d": 9, "Ac 5f": 5, "S 3p": 2, "the rest": 3}, "states_at_the_fermi_level_per_eV_per_atom_of_its_element": {"Ac 6d": 0.023, "Ac 5f": 0.014, "Sb 5s": 0.028, "Sb 5p": 0.18, "S 3p": 0.006}}, "ground_state": {"method": "r²SCAN+rVV10", "program": "our DFT code", "energy_above_hull_meV_per_atom": 0, "magnetic_order": "none"}, "notes_on_the_results": {"notes": ["Part of Ac 6d lies far down, among the s bands, which pull its lower mark down to −12.4 eV, and can pull its centre too, which comes out at −4.16 eV, so neither is given as a value.", "Part of Sb 5p lies far down, among the s bands, which pull its lower mark down to −7.2 eV, and can pull its centre too, which comes out at −2.65 eV, so neither is given as a value.", "Averaged over about 0.1 eV, the curve that gives the ranges' means has 0.026 at its own Fermi level, so the figures at the Fermi level depend much on how the states are smeared and sampled.", "Within 1.5 eV of the Fermi level the density of states, per eV and atom and averaged over about 0.1 eV, is highest (0.77) at the lower end of that range. Within 1.5 eV of the Fermi level it is lowest (0.026) at the Fermi level."]}, "run_times": {"this_property": ["Our DFT code, r²SCAN+rVV10 single point with density of states (6 atoms, 147 k-points, 1,792-point k-mesh for the density of states): 18 s on 16 vCPUs (Intel Xeon)."]}}